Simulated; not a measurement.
{"formula": "Eu2RhAl4Ge2", "space_group": "I4/mmm", "property": "Bader charges", "method": {"name": "r²SCAN, with Bader's analysis of the density", "program": "our DFT code", "known_error": "In our tests on over 100 crystals, our DFT code's and VASP's mean charges of an element differed by 0.01 e in the median, and by about 0.3 e at most, in perchlorates, where our DFT code's match a calculation with all the electrons."}, "notes": ["A Bader charge is not an oxidation state: in a salt it's usually smaller, and in an alloy it also counts how the atoms share the space.", "Our own script averages the atoms' charges, and gives any maximum of the density on a bond between two like atoms of a non-metal or metalloid to those atoms.", "Electrons between the atoms, as in an electride, count as an atom's unless the density has a maximum there.", "The remaining notes are on the crystal's structure and ground state.", "r²SCAN puts Eu's filled 4f levels too high, which narrows the gap of a compound of divalent Eu or closes it, and its volume can be 5% too small.", "r²SCAN can choose the wrong magnetic order in a metal."], "values": {"mean_charges_e": {"Eu": 1.19, "Rh": -4.42, "Al": 1.57, "Ge": -2.11}, "mean_basin_volumes_Å3": {"Eu": 21.3, "Rh": 37.0, "Al": 9.2, "Ge": 32.8}}, "structure": {"cell": {"a": 4.229, "c": 20.332}, "sites": [["Eu", "4e", 0, 0, 0.1861], ["Rh", "2a", 0, 0, 0], ["Al", "8g", 0, 0.5, 0.0668], ["Ge", "4e", 0, 0, 0.3471]], "relaxed_in": "r²SCAN", "starting_structure": "a guess, made by putting other elements into another crystal's structure, and relaxing or resizing it with learned potentials"}, "ground_state": {"method": "r²SCAN", "program": "our DFT code", "energy_above_hull_meV_per_atom": 0, "magnetic_order": "antiferromagnetic"}, "run_times": {"this_property": ["Our DFT code, r²SCAN single point with Bader charges (18 atoms, 288 k-points, spin-polarised): 63 s on 16 vCPUs (Intel Xeon)."]}}